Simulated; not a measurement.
{"material": "P-4m2 InGaSb₂(100) [zincblende (110)] on Ia-3 La₂O₃(110)", "family": "junctions of semiconductors and insulators", "design": {"substrate": "La2O3 Ia-3", "film": "InGaSb2", "fit": 1}, "method": "One abrupt interface between two stoichiometric slabs in vacuum, at 0 K, with the film strained to the substrate. Indices are on the axes of each space group's standard setting. Each crystal was relaxed beforehand in r²SCAN+rVV10 in VASP. The learned potential PET-MAD ranked its faces and endings, and with D3 chose the arrangement, and but for magnetic metals and some other magnets set the film's thinning and inner displacements and each slab's far face, which DFT holds as they are. r²SCAN+rVV10 in our DFT code (PAW, 480 eV, dipole correction) relaxed up to 6 Å on each side of the interface, and the same atoms of each slab alone, for up to three pairs of endings. The values are those of the pair with the highest work of separation less the cost of its two cuts, which is the potential's less what the bare slabs gain in DFT. Band edges are those of the unstrained bulk crystals in HSE06, plus any spin–orbit shift from r²SCAN in VASP, lined up by the atoms' potentials in each slab's middle, and followed to the interface along any field there.", "check_against_measurements": {"summary": "The valence offsets were compared with published measurements on 103 pairs, whatever face was measured, and the conduction offsets on 40, many of them derived from measured gaps. They were 0.91 and 0.93 eV off (root mean square). Half of the valence offsets were within 0.38 eV, but 19 missed by over 1 eV, and the worst by 3.9 eV. Sorted afterwards, those with a face that is said to be made neutral by a partly filled plane, or with a warning of a field, did no better than predicting no change, and those with a gap of over 6 eV were about 1.2 eV off. The work and the dipole are unchecked. About a fifth of the library was added after this comparison: most of its magnets, ordered alloys and semimetals, every crystal of over 24 atoms, and those with Pr, Nd or a noble gas.", "properties": {"valence offset": {"bar": "missed, with a mean error in a change of 0.92 eV, against a bar of 0.35 and 1.76 for predicting no change", "least_change_taken_as_resolved": "0.95 eV"}, "conduction offset": {"bar": "missed, with a mean error in a change of 0.70 eV, against a bar of 0.35 and 1.42 for predicting no change", "least_change_taken_as_resolved": "0.95 eV"}}}, "warnings": ["Under this face, InGaSb₂'s ordered cell has planes with unlike shares of In and Ga, where a random alloy's are alike. So its bare levels and the values belong to this ordering and ending, and needn't be the alloy's.", "Only those faces of La₂O₃ that have small cells were tried, so it may have one of lower energy.", "InGaSb₂ is a small ordered cell, which stands for a crystal whose mixed atoms are usually disordered. Its gap and band edges may differ from a random one's by a few tenths of an eV.", "Nothing tests how far the two crystals would react in time, or whether this interface could be grown. Other faces, endings or oxygen contents can give very different values."], "caution": "Some of these results are doubtful; see the notes after them.", "substrate": {"formula": "La2O3", "space_group": "Ia-3", "lattice_lengths_A": [11.335, 11.335, 11.335], "face": "(110)", "cells_in_the_ending": 1, "outer_planes_before_relaxing": "LaO₃, La₃O₃ at 0.4 Å, La₃O₄ at 2.2 Å, LaO₂ at 2.5 Å", "on_the_relaxed_bare_face": "each element's outermost atom lies at a depth of 0.0 Å for O and 0.1 Å for La", "hse06_gap_eV": 4.91, "r2scan_rvv10_gap_without_spin_orbit_coupling_eV": 3.78, "spin_orbit_coupling_included": true, "bare_ionisation_energy_eV": 5.17, "bare_electron_affinity_eV": 0.26}, "film": {"formula": "InGaSb2", "space_group": "P-4m2", "lattice_lengths_A": [4.445, 4.445, 6.388], "face": "(100)", "cells_in_the_ending": 1, "outer_planes_before_relaxing": "InSb, GaSb at 2.2 Å", "on_the_relaxed_bare_face": "each element's outermost atom lies at a depth of 0.0 Å for Sb, 0.7 Å for In and 2.3 Å for Ga", "note": "The lattice lengths are the unstrained crystal's, and the bare levels the strained film's.", "hse06_gap_eV": 0.11, "r2scan_rvv10_gap_without_spin_orbit_coupling_eV": 0.06, "spin_orbit_coupling_included": true, "bare_ionisation_energy_eV": 4.55, "bare_electron_affinity_eV": 4.43}, "fit": "6 cells of InGaSb₂(100) on 2 of La₂O₃(110), with [021] along [001], in 181.7 Å² and 320 atoms; the film is strained by +4.1% and +2.4% in the plane and −1.8% along its normal", "values": {"valence_offset_eV": 2.4, "conduction_offset_eV": -2.4, "work_of_separation_J_per_m2": 0.53, "shortest_distance_across_A": 2.13, "interface_dipole_eV": 1.77, "alignment": "straddling (type I), with the lower conduction edge in InGaSb₂ and the higher valence edge in InGaSb₂"}, "standard_errors": {"work_of_separation_J_per_m2": 0.02, "valence_offset_eV": 0.25, "conduction_offset_eV": 0.25, "interface_dipole_eV": 0.19, "shortest_distance_across_A": 0.02}, "definitions": {"valence_offset_eV": "The film's valence edge less the substrate's.", "conduction_offset_eV": "The film's conduction edge less the substrate's.", "work_of_separation_J_per_m2": "The energy to part the interface into two relaxed slabs, with the film still strained.", "shortest_distance_across_A": "The shortest distance between an atom of the substrate and one of the film.", "interface_dipole_eV": "How far joining raises the film's levels against the substrate's, from where a common vacuum level puts them.", "standard_errors": "Rough allowances for tied endings, a field in a slab, charge in r²SCAN's bands or a semimetal's gap on the k-mesh. They aren't statistical, and leave out the method's own error."}, "search": ["the learned potential PET-MAD, with D3's dispersion, relaxed 128 placings of 4 pairs of endings, and has a work of separation of 0.59 J/m² for this one", "La₂O₃ ends, before relaxing and in one cell of its face, in LaO₃, La₃O₃ at 0.4 Å, La₃O₄ at 2.2 Å, LaO₂ at 2.5 Å", "InGaSb₂ ends, before relaxing and in one cell of its face, in InSb, GaSb at 2.2 Å", "InGaSb₂'s indices are on its ordered cell's axes, and its (100) is the (110) face of its parent zincblende"], "other_endings": ["in the same DFT with La₂O₃ ending in La₃O₄, LaO₂ at 0.4 Å, LaO₃ at 2.0 Å, La₃O₃ at 2.4 Å, which ranks 0.04 J/m² behind: valence offset +1.89 eV, conduction offset −2.91 eV, dipole +1.40 eV and work of separation 0.49 J/m², with a bare ionisation energy of 5.04 eV for La₂O₃ and In–O nearest across (its joined cell's furthest atom, of In, moved 0.95 Å)", "in the same DFT with InGaSb₂ ending in GaSb, InSb at 2.2 Å, which ranks 0.12 J/m² behind: valence offset +1.67 eV, conduction offset −3.12 eV, dipole +1.17 eV and work of separation 0.41 J/m², with a bare ionisation energy of 4.66 eV for InGaSb₂ and Ga–O nearest across (its joined cell's furthest atom, of O, moved 1.12 Å)", "another pair of endings ties with the first, in this ranking or in the potential's alone, so its values could have come first"], "bonding": "shortest distance across 2.13 Å (In–O, the film's atom first); contacts within 1.17 times their covalent radii and 0.7 Å of both atoms' shortest: In–O 1.7 per nm² at 2.13–2.14 Å, Sb–La 4.4 per nm² at 3.21–3.88 Å, In–La 1.1 per nm² at 3.56–3.75 Å", "structure": {"cell_A": [[6.544, 9.255, 0.0], [-13.088, 9.255, 0.0], [0.0, 0.0, 53.76]], "symbols": "La O O O La La O O O La O La O O La La O O La O La O O O La La O O O La O La O O La La O O La O La O O O La La O O O La O La O O La La O O La O La O O O La La O O O La O La O O La La O O La O La O O O La La O O O La O La O O La La O O La O La O O O La La O O O La O La O O La La O O La O La O O O La La O O O La O La O O La La O O La O La O O O La La O O O La O La O O La La O O La O La O O O La La O O O La O La O O La La O O La O La O O O La La O O O La O La O O La La O O La O Ga Sb In Sb Ga Sb In Sb Ga Sb In Sb Ga Sb In Sb Ga Sb In Sb Ga Sb In Sb Ga Sb In Sb Ga Sb In Sb Ga Sb In Sb Ga Sb In Sb Ga Sb In Sb Ga Sb In Sb Ga Sb In Sb Ga Sb In Sb Ga Sb In Sb Ga Sb In Sb Ga Sb In Sb Ga Sb In Sb Ga Sb In Sb Ga Sb In Sb Ga Sb In Sb Ga Sb In Sb Ga Sb In Sb Ga Sb In Sb Ga Sb In Sb Ga Sb In Sb Ga Sb In Sb Ga Sb In Sb Ga Sb In Sb Ga Sb In Sb", "substrate_atoms": 200, "positions_from_the_learned_potential_A": [[1.87, 5.61, 6.53], [5.87, 8.56, 6.63], [-7.52, 10.19, 6.58], [-8.88, 14.8, 6.72], [-8.38, 12.46, 6.77], [-1.84, 7.83, 6.74], [-6.15, 12.77, 7.03], [2.18, 3.46, 6.94], [-0.43, 5.98, 6.82], [-5.23, 10.53, 6.94], [-0.83, 9.18, 8.25], [4.75, 7.07, 8.33], [2.24, 6.88, 8.41], [-0.58, 2.4, 8.56], [-1.57, 4.6, 8.55], [-8.21, 9.25, 8.61], [-5.93, 16.08, 8.66], [-8.82, 11.6, 8.89], [-11.32, 11.45, 8.87], [-5.81, 9.37, 8.9], [-1.45, 7.96, 10.45], [-5.98, 12.73, 10.48], [-8.75, 15.23, 10.47], [-0.54, 5.66, 10.59], [1.82, 6.04, 10.64], [-4.75, 10.68, 10.64], [2.22, 3.69, 10.72], [0.87, 8.36, 10.78], [-12.2, 10.14, 10.8], [-8.35, 12.87, 10.85], [4.17, 9.25, 12.32], [-5.09, 14.01, 12.4], [-2.49, 7.17, 12.41], [-9.03, 11.27, 12.54], [4.91, 6.94, 12.63], [1.64, 2.31, 12.63], [-0.78, 2.61, 12.71], [2.49, 6.72, 12.84], [1.82, 9.12, 12.85], [-7.44, 13.89, 12.93], [-4.72, 10.28, 14.4], [2.38, 3.73, 14.47], [-0.9, 5.52, 14.49], [-12.05, 10.21, 14.56], [-1.82, 7.83, 14.63], [-8.37, 12.46, 14.63], [0.55, 8.24, 14.7], [5.5, 7.94, 14.77], [-7.1, 10.42, 14.79], [1.45, 5.92, 14.86], [-7.33, 13.81, 16.33], [1.45, 2.45, 16.4], [-4.31, 11.53, 16.42], [2.72, 7.07, 16.54], [-8.18, 9.25, 16.63], [-1.64, 4.63, 16.63], [-9.26, 11.44, 16.72], [-2.23, 6.98, 16.84], [-7.99, 16.06, 16.86], [0.78, 4.7, 16.93], [-7.99, 12.59, 18.41], [0.55, 8.09, 18.48], [-12.05, 10.57, 18.49], [-7.1, 10.27, 18.57], [-4.72, 10.68, 18.64], [1.82, 6.05, 18.64], [5.5, 8.3, 18.7], [-5.65, 12.99, 18.78], [-8.92, 14.78, 18.79], [-1.82, 8.23, 18.86], [0.85, 4.61, 20.27], [-8.38, 9.38, 20.42], [-9.09, 11.75, 20.33], [-5.73, 15.9, 20.54], [1.62, 2.3, 20.61], [-8.16, 16.22, 20.67], [2.52, 7.29, 20.69], [-4.03, 11.37, 20.79], [-1.46, 4.48, 20.85], [-10.75, 9.22, 20.9], [1.84, 5.68, 22.36], [5.72, 8.28, 22.57], [-7.41, 10.19, 22.42], [-8.75, 14.9, 22.56], [-8.34, 12.53, 22.53], [-1.84, 7.81, 22.66], [-5.97, 12.93, 22.57], [2.28, 3.35, 22.66], [-0.53, 5.76, 22.78], [-5.08, 10.58, 22.8], [-0.82, 9.39, 24.01], [4.6, 7.09, 24.5], [2.24, 6.96, 24.2], [-0.35, 2.62, 24.3], [-4.88, 13.8, 24.39], [-8.17, 9.42, 24.58], [-6.12, 15.71, 25.12], [-8.8, 11.68, 24.56], [-11.14, 11.49, 24.64], [-5.86, 9.84, 25.08], [-1.4, 14.86, 6.53], [-3.95, 8.56, 6.63], [2.3, 10.19, 6.58], [-5.61, 5.54, 6.72], [1.44, 12.46, 6.77], [-5.11, 17.09, 6.74], [-2.88, 3.51, 7.03], [-1.09, 12.71, 6.94], [-3.7, 15.23, 6.82], [4.59, 10.53, 6.94], [-10.64, 9.18, 8.25], [-5.07, 7.07, 8.33], [-7.58, 6.88, 8.41], [-3.85, 11.66, 8.56], [-4.84, 13.86, 8.55], [1.6, 9.25, 8.61], [-2.66, 6.83, 8.66], [1.0, 11.6, 8.89], [-1.5, 11.45, 8.87], [4.0, 9.37, 8.9], [-4.72, 17.21, 10.45], [-2.71, 3.47, 10.48], [-5.48, 5.98, 10.47], [-3.82, 14.91, 10.59], [-7.99, 6.04, 10.64], [-1.47, 1.43, 10.64], [-1.05, 12.94, 10.72], [-8.95, 8.36, 10.78], [-2.39, 10.14, 10.8], [-5.08, 3.62, 10.85], [-5.65, 9.25, 12.32], [-1.82, 4.76, 12.4], [-5.76, 16.42, 12.41], [0.78, 11.27, 12.54], [-4.91, 6.94, 12.63], [-1.64, 11.57, 12.63], [-4.06, 11.86, 12.71], [-7.33, 6.72, 12.84], [-7.99, 9.12, 12.85], [-4.17, 4.64, 12.93], [-1.45, 1.02, 14.4], [-0.9, 12.98, 14.47], [-4.17, 14.77, 14.49], [-2.23, 10.21, 14.56], [-5.09, 17.09, 14.63], [1.45, 12.46, 14.63], [-9.27, 8.24, 14.7], [-4.31, 7.94, 14.77], [2.72, 10.42, 14.79], [-8.37, 5.92, 14.86], [-4.06, 4.56, 16.33], [-1.82, 11.7, 16.4], [-1.04, 2.27, 16.42], [-7.1, 7.07, 16.54], [1.64, 9.25, 16.63], [-4.91, 13.88, 16.63], [0.55, 11.44, 16.72], [-5.5, 16.24, 16.84], [-4.72, 6.81, 16.86], [-2.49, 13.95, 16.93], [-4.72, 3.34, 18.41], [-9.27, 8.09, 18.48], [-2.23, 10.57, 18.49], [2.72, 10.27, 18.57], [-1.45, 1.42, 18.64], [-7.99, 6.05, 18.64], [-4.31, 8.3, 18.7], [-2.38, 3.73, 18.78], [-5.65, 5.53, 18.79], [-11.64, 8.23, 18.86], [-2.31, 13.87, 20.36], [1.45, 9.42, 20.42], [0.81, 11.87, 20.48], [-2.5, 6.63, 20.54], [-1.61, 11.56, 20.71], [-4.91, 6.91, 20.64], [-7.31, 7.22, 20.7], [-0.81, 2.07, 20.82], [-4.66, 13.79, 20.77], [-0.9, 9.26, 20.88], [-7.93, 5.71, 22.48], [-4.26, 8.37, 22.53], [2.3, 10.24, 22.49], [-5.49, 5.59, 22.59], [1.46, 12.48, 22.78], [-5.06, 17.13, 22.68], [-2.69, 3.62, 22.79], [-0.93, 12.55, 22.91], [-3.82, 15.06, 22.82], [-1.74, 1.28, 22.95], [-10.55, 9.42, 23.93], [-5.04, 7.2, 24.39], [-7.39, 7.23, 24.14], [-3.61, 11.85, 24.05], [-1.56, 4.64, 24.53], [1.59, 9.14, 24.45], [-2.9, 6.45, 24.28], [0.89, 11.42, 25.18], [-1.52, 11.35, 24.85], [3.95, 9.22, 24.58], [-1.77, 4.15, 46.4], [-0.61, 6.47, 47.23], [1.03, 6.46, 44.89], [-3.83, 4.15, 44.75], [-2.19, 4.15, 42.61], [-0.71, 6.46, 42.61], [1.09, 6.46, 40.43], [-3.76, 4.15, 40.43], [-2.19, 4.15, 38.24], [-0.71, 6.46, 38.25], [1.09, 6.46, 36.06], [-3.76, 4.15, 36.06], [-2.19, 4.15, 33.88], [-0.71, 6.46, 33.88], [1.13, 6.42, 31.74], [-3.86, 4.16, 31.78], [-2.28, 4.17, 29.67], [-0.89, 6.49, 29.72], [1.35, 6.55, 28.16], [-3.53, 4.29, 27.35], [-8.31, 8.78, 46.4], [-7.15, 11.1, 47.23], [-5.52, 11.09, 44.89], [-10.37, 8.78, 44.75], [-8.74, 8.78, 42.61], [-7.26, 11.09, 42.61], [-5.45, 11.09, 40.43], [-10.31, 8.78, 40.43], [-8.74, 8.78, 38.24], [-7.26, 11.09, 38.25], [-5.45, 11.09, 36.06], [-10.31, 8.78, 36.06], [-8.74, 8.78, 33.88], [-7.26, 11.09, 33.88], [-5.55, 11.12, 31.58], [-10.31, 8.77, 31.72], [-8.8, 8.87, 29.52], [-7.19, 11.04, 29.22], [-5.28, 10.71, 26.97], [-10.28, 8.89, 27.31], [4.78, 8.78, 46.4], [-0.61, 1.84, 47.23], [1.03, 1.84, 44.89], [2.71, 8.78, 44.75], [4.35, 8.78, 42.61], [-0.71, 1.84, 42.61], [1.09, 1.84, 40.43], [2.78, 8.78, 40.43], [4.35, 8.78, 38.24], [-0.71, 1.84, 38.25], [1.09, 1.84, 36.06], [2.78, 8.78, 36.06], [4.35, 8.78, 33.88], [-0.71, 1.84, 33.88], [1.13, 1.86, 31.74], [2.74, 8.78, 31.77], [4.34, 8.71, 29.66], [-0.88, 1.84, 29.68], [-11.66, 11.18, 28.19], [2.89, 8.74, 27.49], [-1.77, 13.41, 46.4], [-7.15, 6.47, 47.23], [-5.52, 6.46, 44.89], [-3.83, 13.41, 44.75], [-2.19, 13.4, 42.61], [-7.26, 6.46, 42.61], [-5.45, 6.46, 40.43], [-3.76, 13.4, 40.43], [-2.19, 13.4, 38.24], [-7.26, 6.46, 38.25], [-5.45, 6.46, 36.06], [-3.76, 13.4, 36.06], [-2.19, 13.4, 33.88], [-7.26, 6.46, 33.88], [-5.5, 6.51, 31.66], [-3.8, 13.39, 31.72], [-2.29, 13.34, 29.53], [-7.43, 6.48, 29.5], [-5.03, 6.52, 28.1], [-3.75, 13.35, 27.33], [-8.31, 13.41, 46.4], [-7.15, 15.72, 47.23], [-5.52, 15.72, 44.89], [2.71, 4.15, 44.75], [-8.74, 13.4, 42.61], [-7.26, 15.72, 42.61], [-5.45, 15.72, 40.43], [2.78, 4.15, 40.43], [-8.74, 13.4, 38.24], [-7.26, 15.72, 38.25], [-5.45, 15.72, 36.06], [2.78, 4.15, 36.06], [-8.74, 13.4, 33.88], [-7.26, 15.72, 33.88], [-5.48, 15.72, 31.64], [2.86, 4.13, 31.65], [-8.67, 13.37, 29.41], [-7.24, 15.71, 29.39], [-5.43, 15.82, 27.16], [2.73, 4.28, 27.31], [-1.77, 8.78, 46.4], [-0.61, 11.1, 47.23], [1.03, 11.09, 44.89], [-3.83, 8.78, 44.75], [-2.19, 8.78, 42.61], [-0.71, 11.09, 42.61], [1.09, 11.09, 40.43], [-3.76, 8.78, 40.43], [-2.19, 8.78, 38.24], [-0.71, 11.09, 38.25], [1.09, 11.09, 36.06], [-3.76, 8.78, 36.06], [-2.19, 8.78, 33.88], [-0.71, 11.09, 33.88], [1.02, 11.09, 31.63], [-3.81, 8.84, 31.72], [-2.21, 8.89, 29.59], [-0.68, 11.14, 29.32], [1.41, 11.27, 27.28], [-3.39, 8.64, 27.25]], "relaxed_positions_A": [[1.87, 5.61, 6.53], [5.87, 8.56, 6.63], [-7.52, 10.19, 6.58], [-8.88, 14.8, 6.72], [-8.38, 12.46, 6.77], [-1.84, 7.83, 6.74], [-6.15, 12.77, 7.03], [2.18, 3.46, 6.94], [-0.43, 5.98, 6.82], [-5.23, 10.53, 6.94], [-0.83, 9.18, 8.25], [4.75, 7.07, 8.33], [2.24, 6.88, 8.41], [-0.58, 2.4, 8.56], [-1.57, 4.6, 8.55], [-8.21, 9.25, 8.61], [-5.93, 16.08, 8.66], [-8.82, 11.6, 8.89], [-11.32, 11.45, 8.87], [-5.81, 9.37, 8.9], [-1.45, 7.96, 10.45], [-5.98, 12.73, 10.48], [-8.75, 15.23, 10.47], [-0.54, 5.66, 10.59], [1.82, 6.04, 10.64], [-4.75, 10.68, 10.64], [2.22, 3.69, 10.72], [0.87, 8.36, 10.78], [-12.2, 10.14, 10.8], [-8.35, 12.87, 10.85], [4.17, 9.25, 12.32], [-5.09, 14.01, 12.4], [-2.49, 7.17, 12.41], [-9.03, 11.27, 12.54], [4.91, 6.94, 12.63], [1.64, 2.31, 12.63], [-0.78, 2.61, 12.71], [2.49, 6.72, 12.84], [1.82, 9.12, 12.85], [-7.44, 13.89, 12.93], [-4.72, 10.28, 14.4], [2.38, 3.73, 14.47], [-0.9, 5.52, 14.49], [-12.05, 10.21, 14.56], [-1.82, 7.83, 14.63], [-8.37, 12.46, 14.63], [0.55, 8.24, 14.7], [5.5, 7.94, 14.77], [-7.1, 10.42, 14.79], [1.45, 5.92, 14.86], [-7.33, 13.81, 16.33], [1.45, 2.45, 16.4], [-4.31, 11.53, 16.42], [2.72, 7.07, 16.54], [-8.18, 9.25, 16.63], [-1.64, 4.63, 16.63], [-9.26, 11.44, 16.72], [-2.23, 6.98, 16.84], [-7.99, 16.06, 16.86], [0.78, 4.7, 16.93], [-7.99, 12.59, 18.41], [0.55, 8.09, 18.48], [-12.05, 10.57, 18.49], [-7.1, 10.27, 18.57], [-4.72, 10.68, 18.64], [1.82, 6.05, 18.64], [5.5, 8.3, 18.7], [-5.65, 12.99, 18.78], [-8.92, 14.78, 18.79], [-1.82, 8.23, 18.86], [0.85, 4.61, 20.31], [-8.38, 9.38, 20.41], [-9.07, 11.76, 20.37], [-5.74, 15.9, 20.56], [1.62, 2.3, 20.62], [-8.17, 16.22, 20.66], [2.51, 7.28, 20.71], [-4.05, 11.35, 20.83], [-1.46, 4.47, 20.87], [-10.75, 9.22, 20.91], [1.84, 5.67, 22.39], [5.72, 8.27, 22.62], [-7.42, 10.17, 22.47], [-8.76, 14.89, 22.58], [-8.36, 12.51, 22.58], [-1.86, 7.8, 22.68], [-5.97, 12.92, 22.63], [2.27, 3.33, 22.7], [-0.53, 5.79, 22.8], [-5.1, 10.57, 22.85], [-0.84, 9.4, 24.06], [4.61, 7.1, 24.48], [2.23, 6.95, 24.26], [-0.35, 2.61, 24.34], [-4.89, 13.82, 24.42], [-8.19, 9.39, 24.61], [-6.18, 15.66, 25.26], [-8.82, 11.65, 24.63], [-11.15, 11.47, 24.68], [-5.88, 9.83, 25.17], [-1.4, 14.86, 6.53], [-3.95, 8.56, 6.63], [2.3, 10.19, 6.58], [-5.61, 5.54, 6.72], [1.44, 12.46, 6.77], [-5.11, 17.09, 6.74], [-2.88, 3.51, 7.03], [-1.09, 12.71, 6.94], [-3.7, 15.23, 6.82], [4.59, 10.53, 6.94], [-10.64, 9.18, 8.25], [-5.07, 7.07, 8.33], [-7.58, 6.88, 8.41], [-3.85, 11.66, 8.56], [-4.84, 13.86, 8.55], [1.6, 9.25, 8.61], [-2.66, 6.83, 8.66], [1.0, 11.6, 8.89], [-1.5, 11.45, 8.87], [4.0, 9.37, 8.9], [-4.72, 17.21, 10.45], [-2.71, 3.47, 10.48], [-5.48, 5.98, 10.47], [-3.82, 14.91, 10.59], [-7.99, 6.04, 10.64], [-1.47, 1.43, 10.64], [-1.05, 12.94, 10.72], [-8.95, 8.36, 10.78], [-2.39, 10.14, 10.8], [-5.08, 3.62, 10.85], [-5.65, 9.25, 12.32], [-1.82, 4.76, 12.4], [-5.76, 16.42, 12.41], [0.78, 11.27, 12.54], [-4.91, 6.94, 12.63], [-1.64, 11.57, 12.63], [-4.06, 11.86, 12.71], [-7.33, 6.72, 12.84], [-7.99, 9.12, 12.85], [-4.17, 4.64, 12.93], [-1.45, 1.02, 14.4], [-0.9, 12.98, 14.47], [-4.17, 14.77, 14.49], [-2.23, 10.21, 14.56], [-5.09, 17.09, 14.63], [1.45, 12.46, 14.63], [-9.27, 8.24, 14.7], [-4.31, 7.94, 14.77], [2.72, 10.42, 14.79], [-8.37, 5.92, 14.86], [-4.06, 4.56, 16.33], [-1.82, 11.7, 16.4], [-1.04, 2.27, 16.42], [-7.1, 7.07, 16.54], [1.64, 9.25, 16.63], [-4.91, 13.88, 16.63], [0.55, 11.44, 16.72], [-5.5, 16.24, 16.84], [-4.72, 6.81, 16.86], [-2.49, 13.95, 16.93], [-4.72, 3.34, 18.41], [-9.27, 8.09, 18.48], [-2.23, 10.57, 18.49], [2.72, 10.27, 18.57], [-1.45, 1.42, 18.64], [-7.99, 6.05, 18.64], [-4.31, 8.3, 18.7], [-2.38, 3.73, 18.78], [-5.65, 5.53, 18.79], [-11.64, 8.23, 18.86], [-2.33, 13.86, 20.38], [1.44, 9.41, 20.41], [0.8, 11.86, 20.5], [-2.51, 6.63, 20.56], [-1.62, 11.55, 20.71], [-4.92, 6.92, 20.63], [-7.32, 7.22, 20.72], [-0.81, 2.06, 20.84], [-4.67, 13.77, 20.79], [-0.9, 9.26, 20.9], [-7.94, 5.7, 22.49], [-4.26, 8.36, 22.57], [2.29, 10.23, 22.51], [-5.5, 5.58, 22.6], [1.45, 12.48, 22.76], [-5.06, 17.14, 22.65], [-2.7, 3.61, 22.82], [-0.94, 12.56, 22.95], [-3.84, 15.07, 22.86], [-1.77, 1.29, 22.98], [-10.57, 9.41, 23.99], [-5.07, 7.16, 24.39], [-7.4, 7.21, 24.16], [-3.67, 11.82, 24.17], [-1.55, 4.64, 24.55], [1.58, 9.14, 24.46], [-2.9, 6.45, 24.34], [0.89, 11.42, 25.27], [-1.52, 11.36, 24.87], [3.92, 9.23, 24.62], [-1.76, 4.17, 46.45], [-0.6, 6.48, 47.27], [1.03, 6.48, 44.93], [-3.83, 4.16, 44.79], [-2.19, 4.16, 42.66], [-0.71, 6.48, 42.66], [1.09, 6.48, 40.48], [-3.76, 4.16, 40.48], [-2.19, 4.16, 38.29], [-0.71, 6.48, 38.29], [1.09, 6.48, 36.11], [-3.76, 4.16, 36.11], [-2.19, 4.16, 33.92], [-0.71, 6.48, 33.93], [1.13, 6.43, 31.77], [-3.85, 4.17, 31.83], [-2.27, 4.2, 29.7], [-0.84, 6.5, 29.69], [1.41, 6.52, 28.13], [-3.55, 4.27, 27.4], [-8.31, 8.79, 46.45], [-7.15, 11.11, 47.27], [-5.51, 11.1, 44.93], [-10.37, 8.79, 44.79], [-8.73, 8.79, 42.66], [-7.25, 11.1, 42.66], [-5.45, 11.1, 40.48], [-10.3, 8.79, 40.48], [-8.73, 8.79, 38.29], [-7.25, 11.1, 38.29], [-5.45, 11.1, 36.11], [-10.3, 8.79, 36.11], [-8.73, 8.79, 33.92], [-7.25, 11.1, 33.93], [-5.54, 11.12, 31.62], [-10.31, 8.78, 31.78], [-8.79, 8.89, 29.58], [-7.16, 11.05, 29.25], [-5.21, 10.74, 26.97], [-10.28, 8.86, 27.39], [4.78, 8.79, 46.45], [-0.6, 1.85, 47.27], [1.03, 1.85, 44.93], [2.72, 8.79, 44.79], [4.35, 8.79, 42.66], [-0.71, 1.85, 42.66], [1.09, 1.85, 40.48], [2.78, 8.79, 40.48], [4.35, 8.79, 38.29], [-0.71, 1.85, 38.29], [1.09, 1.85, 36.11], [2.78, 8.79, 36.11], [4.35, 8.79, 33.92], [-0.71, 1.85, 33.93], [1.11, 1.85, 31.77], [2.73, 8.8, 31.84], [4.32, 8.7, 29.73], [-0.88, 1.84, 29.68], [-11.67, 11.17, 28.19], [2.93, 8.76, 27.52], [-1.76, 13.42, 46.45], [-7.15, 6.48, 47.27], [-5.51, 6.48, 44.93], [-3.83, 13.42, 44.79], [-2.19, 13.42, 42.66], [-7.25, 6.48, 42.66], [-5.45, 6.48, 40.48], [-3.76, 13.42, 40.48], [-2.19, 13.42, 38.29], [-7.25, 6.48, 38.29], [-5.45, 6.48, 36.11], [-3.76, 13.42, 36.11], [-2.19, 13.42, 33.92], [-7.25, 6.48, 33.93], [-5.5, 6.51, 31.7], [-3.79, 13.4, 31.78], [-2.29, 13.33, 29.59], [-7.42, 6.49, 29.51], [-5.04, 6.55, 28.09], [-3.71, 13.35, 27.37], [-8.31, 13.42, 46.45], [-7.15, 15.74, 47.27], [-5.51, 15.73, 44.93], [2.72, 4.16, 44.79], [-8.73, 13.42, 42.66], [-7.25, 15.73, 42.66], [-5.45, 15.73, 40.48], [2.78, 4.16, 40.48], [-8.73, 13.42, 38.29], [-7.25, 15.73, 38.29], [-5.45, 15.73, 36.11], [2.78, 4.16, 36.11], [-8.73, 13.42, 33.92], [-7.25, 15.73, 33.93], [-5.48, 15.72, 31.68], [2.86, 4.13, 31.72], [-8.65, 13.35, 29.5], [-7.24, 15.71, 29.45], [-5.41, 15.8, 27.24], [2.83, 4.25, 27.36], [-1.76, 8.79, 46.45], [-0.6, 11.11, 47.27], [1.03, 11.1, 44.93], [-3.83, 8.79, 44.79], [-2.19, 8.79, 42.66], [-0.71, 11.1, 42.66], [1.09, 11.1, 40.48], [-3.76, 8.79, 40.48], [-2.19, 8.79, 38.29], [-0.71, 11.1, 38.29], [1.09, 11.1, 36.11], [-3.76, 8.79, 36.11], [-2.19, 8.79, 33.92], [-0.71, 11.1, 33.93], [1.02, 11.11, 31.66], [-3.8, 8.84, 31.78], [-2.21, 8.88, 29.64], [-0.68, 11.14, 29.37], [1.41, 11.24, 27.33], [-3.35, 8.66, 27.28]], "largest_force_eV_per_A": 0.027}, "notes_on_the_results": {"warnings": ["r²SCAN inverts InGaSb₂'s bands, at least with spin–orbit coupling, so its shifts are those of its p and s levels at Γ, which were told apart once beforehand. Its edges are less sure for that."]}, "run_times": ["structure search with the learned potential PET-MAD and D3 (320 atoms): 1,258 s on 16 vCPUs (Intel Xeon).", "r²SCAN+rVV10 potentials and edges of a bulk crystal in our DFT code, 2 runs (4 to 40 atoms): 4 to 14 s each on 16 vCPUs (AMD EPYC).", "HSE06 band edges of a bulk crystal in our DFT code (40 atoms): 18 s on 60 vCPUs (AMD EPYC).", "HSE06 band edges of a bulk crystal in our DFT code (4 atoms): 6 s on 16 vCPUs (AMD EPYC).", "r²SCAN+rVV10 relaxation of a slab in our DFT code, 3 runs (320 atoms): 2,158 to 4,033 s each on 60 vCPUs (Intel Xeon).", "r²SCAN+rVV10 single point of a slab in our DFT code, 3 runs (320 atoms): 491 to 697 s each on 60 vCPUs (Intel Xeon).", "r²SCAN+rVV10 relaxation of a slab in our DFT code, 4 runs (120 to 200 atoms): 267 to 525 s each on 16 vCPUs (AMD EPYC).", "r²SCAN+rVV10 single point of a slab in our DFT code, 4 runs (120 to 200 atoms): 126 to 264 s each on 16 vCPUs (AMD EPYC, Intel Xeon)."]}